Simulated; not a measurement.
{"material": "P6₃/mmc InSe(0001) on Pnma BaCu₂S₂(101)", "family": "junctions of semiconductors and insulators", "design": {"substrate": "BaCu2S2", "film": "InSe", "fit": 1}, "method": "One abrupt interface between two stoichiometric slabs in vacuum, at 0 K, with the film strained to the substrate. Indices are on the axes of each space group's standard setting. Each crystal was relaxed beforehand in r²SCAN+rVV10 in VASP. The learned potential PET-MAD ranked its faces and endings, and with D3 chose the arrangement, and but for magnetic metals and some other magnets set the film's thinning and inner displacements and each slab's far face, which DFT holds as they are. r²SCAN+rVV10 in our DFT code (PAW, 480 eV, dipole correction) relaxed up to 6 Å on each side of the interface, and the same atoms of each slab alone, for up to three pairs of endings. The values are those of the pair whose joined cell has the lowest energy in that DFT, once their unlike far faces are allowed for. The joined cells have the same atoms, and what one far face costs more than another is taken from single points of the same method, on slabs as wide as one repeat of the ending, which have those far faces, as the potential relaxed them, under the same top. Band edges are those of the unstrained bulk crystals in HSE06, plus any spin–orbit shift, lined up by the atoms' potentials in each slab's middle, and followed to the interface along any field there. The spin–orbit shifts of BaCu₂S₂ and InSe are from r²SCAN in VASP.", "check_against_measurements": {"summary": "The valence offsets were compared with published measurements on 103 pairs, whatever face was measured, and the conduction offsets on 40, many of them derived from measured gaps. They were 0.91 and 0.93 eV off (root mean square). Half of the valence offsets were within 0.38 eV, but 19 missed by over 1 eV, and the worst by 3.9 eV. Sorted afterwards, those with a face that is said to be made neutral by a partly filled plane, or with a warning of a field, did no better than predicting no change, and those with a gap of over 6 eV were about 1.2 eV off. The work and the dipole are unchecked. About a fifth of the library was added after this comparison: most of its magnets, ordered alloys and semimetals, every crystal of over 24 atoms, and those with Pr, Nd or a noble gas.", "properties": {"valence offset": {"bar": "missed, with a mean error in a change of 0.92 eV, against a bar of 0.35 and 1.76 for predicting no change", "least_change_taken_as_resolved": "0.95 eV"}, "conduction offset": {"bar": "missed, with a mean error in a change of 0.70 eV, against a bar of 0.35 and 1.42 for predicting no change", "least_change_taken_as_resolved": "0.95 eV"}}}, "warnings": ["Nothing tests how far the two crystals would react in time, or whether this interface could be grown. Other faces, endings or oxygen contents can give very different values."], "caution": "Some of these results are doubtful; see the notes after them.", "substrate": {"formula": "BaCu2S2", "space_group": "Pnma", "lattice_lengths_A": [9.189, 4.003, 10.32], "face": "(101)", "cells_in_the_ending": 1, "outer_planes_before_relaxing": "S₂, BaCu at 0.6 Å, Cu at 1.0 Å, Cu at 1.5 Å", "on_the_relaxed_bare_face": "each element's outermost atom lies at a depth of 0.0 Å for S, 0.6 Å for Cu and 0.7 Å for Ba", "hse06_gap_eV": 2.03, "r2scan_rvv10_gap_without_spin_orbit_coupling_eV": 1.29, "spin_orbit_coupling_included": true, "bare_ionisation_energy_eV": 4.83, "bare_electron_affinity_eV": 2.8}, "film": {"formula": "InSe", "space_group": "P6_3/mmc", "lattice_lengths_A": [4.026, 4.026, 16.911], "face": "(0001)", "cells_in_the_ending": 1, "outer_planes_before_relaxing": "Se, In at 1.3 Å", "on_the_relaxed_bare_face": "each element's outermost atom lies at a depth of 0.0 Å for Se and 1.3 Å for In", "note": "The lattice lengths are the unstrained crystal's, and the bare levels the strained film's.", "hse06_gap_eV": 1.12, "r2scan_rvv10_gap_without_spin_orbit_coupling_eV": 0.81, "spin_orbit_coupling_included": true, "bare_ionisation_energy_eV": 5.67, "bare_electron_affinity_eV": 4.55}, "fit": "4 cells of InSe(0001) on 1 of BaCu₂S₂(101), with [11-20] along [010], in 55.3 Å² and 128 atoms; the film is strained by −0.6% and −0.9% in the plane and +0.5% along its normal", "values": {"valence_offset_eV": -0.92, "conduction_offset_eV": -1.83, "work_of_separation_J_per_m2": 0.35, "shortest_distance_across_A": 2.41, "interface_dipole_eV": -0.07, "alignment": "staggered (type II), with the lower conduction edge in InSe and the higher valence edge in BaCu₂S₂"}, "standard_errors": {"valence_offset_eV": 0.2, "conduction_offset_eV": 0.2, "interface_dipole_eV": 0.2}, "definitions": {"valence_offset_eV": "The film's valence edge less the substrate's.", "conduction_offset_eV": "The film's conduction edge less the substrate's.", "work_of_separation_J_per_m2": "The energy to part the interface into two relaxed slabs, with the film still strained.", "shortest_distance_across_A": "The shortest distance between an atom of the substrate and one of the film.", "interface_dipole_eV": "How far joining raises the film's levels against the substrate's, from where a common vacuum level puts them.", "standard_errors": "Rough allowances for tied endings, a field in a slab, charge in r²SCAN's bands or a semimetal's gap on the k-mesh. They aren't statistical, and leave out the method's own error."}, "search": ["the learned potential PET-MAD, with D3's dispersion, relaxed 48 placings of 3 pairs of endings, and has a work of separation of 0.46 J/m² for this one", "BaCu₂S₂ ends, before relaxing and in one cell of its face, in S₂, BaCu at 0.6 Å, Cu at 1.0 Å, Cu at 1.5 Å", "InSe ends, before relaxing and in one cell of its face, in Se, In at 1.3 Å"], "other_endings": ["in the same DFT with BaCu₂S₂ ending in CuS, S at 0.6 Å, BaCu at 0.9 Å, BaCu at 1.8 Å, which ranks 0.16 J/m² behind: valence offset −0.82 eV, conduction offset −1.73 eV, dipole −0.19 eV and work of separation 0.35 J/m², with a bare ionisation energy of 5.05 eV for BaCu₂S₂ and Se–Cu nearest across (its joined cell's furthest atom, of Cu, moved 0.91 Å; less sure, for charge in r²SCAN's own bands)", "in the same DFT with BaCu₂S₂ ending in S, BaCu at 1.2 Å, CuS at 2.1 Å, S₂ at 3.1 Å, which ranks 0.17 J/m² behind: valence offset −0.49 eV, conduction offset −1.40 eV, dipole +0.06 eV and work of separation 0.31 J/m², with a bare ionisation energy of 5.13 eV for BaCu₂S₂ and Se–S nearest across (its joined cell's furthest atom, of S, moved 0.85 Å; less sure, for charge in r²SCAN's own bands)"], "bonding": "shortest distance across 2.41 Å (Se–Cu, the film's atom first); contacts within 1.17 times their covalent radii and 0.7 Å of both atoms' shortest: Se–Cu 1.8 per nm² at 2.41 Å, Se–Ba 1.8 per nm² at 3.57 Å", "structure": {"cell_A": [[4.003, 0.0, 0.0], [0.0, 13.818, 0.0], [0.0, 0.0, 64.8]], "symbols": "S Cu S Ba Cu Cu Ba S Cu S S S Cu Ba Cu Cu Ba Cu S S S Cu S Ba Cu Cu Ba S Cu S S S Cu Ba Cu Cu Ba Cu S S S Cu S Ba Cu Cu Ba S Cu S S S Cu Ba Cu Cu Ba Cu S S S Cu S Ba Cu Cu Ba S Cu S S S Cu Ba Cu Cu Ba Cu S S Se In In Se Se In In Se Se In In Se Se In In Se Se In In Se Se In In Se Se In In Se Se In In Se Se In In Se Se In In Se Se In In Se Se In In Se", "substrate_atoms": 80, "positions_from_the_learned_potential_A": [[0.99, 11.31, 6.53], [2.99, 10.47, 7.16], [1.01, 5.13, 7.0], [3.0, 13.49, 7.54], [1.0, 3.07, 7.83], [3.01, 5.1, 8.08], [1.0, 7.77, 8.36], [3.0, 2.38, 8.73], [1.0, 11.15, 9.01], [3.0, 9.9, 9.38], [1.0, 13.27, 10.07], [3.0, 6.18, 10.32], [3.0, 0.84, 10.5], [1.0, 3.65, 10.82], [3.0, 8.37, 11.19], [1.0, 6.71, 11.63], [3.0, 11.53, 11.94], [1.0, 0.5, 12.23], [1.0, 8.98, 12.38], [3.0, 1.83, 12.65], [1.0, 5.16, 13.44], [3.0, 3.98, 13.64], [1.0, 12.69, 14.0], [3.0, 7.34, 14.36], [1.0, 10.21, 14.41], [3.0, 12.63, 15.19], [1.0, 1.68, 15.23], [3.0, 10.15, 15.6], [1.0, 5.04, 15.95], [3.0, 3.86, 16.16], [1.0, 7.19, 16.95], [3.0, 0.05, 17.21], [3.0, 8.53, 17.37], [1.0, 11.32, 17.66], [3.0, 2.3, 17.97], [1.0, 0.62, 18.49], [3.0, 5.42, 18.8], [1.0, 8.2, 19.09], [1.0, 2.87, 19.25], [3.0, 9.54, 19.51], [1.0, 12.87, 20.3], [3.0, 11.69, 20.5], [1.0, 6.58, 20.86], [3.0, 1.23, 21.23], [1.0, 4.1, 21.27], [3.0, 6.52, 22.05], [1.0, 9.39, 22.1], [3.0, 4.04, 22.46], [1.0, 12.75, 22.82], [3.0, 11.57, 23.02], [1.0, 1.08, 23.81], [3.0, 7.76, 24.08], [3.0, 2.42, 24.23], [1.0, 5.21, 24.52], [3.0, 10.0, 24.83], [1.0, 8.33, 25.35], [3.0, 13.12, 25.66], [1.0, 2.09, 25.96], [1.0, 10.57, 26.11], [3.0, 3.43, 26.37], [1.0, 6.76, 27.17], [3.0, 5.58, 27.37], [1.0, 0.47, 27.72], [3.0, 8.9, 28.08], [1.0, 11.78, 28.14], [3.0, 0.45, 28.98], [1.0, 3.32, 28.94], [3.0, 11.75, 29.31], [1.0, 6.65, 29.69], [3.0, 5.47, 29.82], [1.01, 8.71, 30.65], [3.01, 1.52, 31.09], [3.0, 10.0, 30.93], [1.0, 12.77, 31.49], [3.01, 4.07, 31.75], [1.01, 2.49, 31.91], [3.01, 7.1, 32.54], [1.02, 10.33, 33.8], [1.01, 4.58, 32.79], [3.03, 10.85, 33.03], [3.11, 12.84, 58.27], [1.11, 11.69, 56.98], [1.1, 11.69, 54.19], [3.1, 12.84, 52.9], [1.1, 11.69, 49.76], [3.1, 12.83, 48.48], [3.1, 12.84, 45.68], [1.1, 11.69, 44.4], [3.1, 12.84, 41.26], [1.1, 11.7, 39.99], [1.1, 11.78, 37.2], [3.1, 12.89, 35.88], [1.11, 2.48, 58.27], [3.11, 1.33, 56.98], [3.1, 1.32, 54.19], [1.1, 2.47, 52.9], [3.1, 1.32, 49.76], [1.1, 2.47, 48.48], [1.1, 2.48, 45.68], [3.1, 1.33, 44.4], [1.1, 2.48, 41.26], [3.1, 1.34, 39.97], [3.1, 1.37, 37.18], [1.1, 2.45, 35.82], [3.11, 5.93, 58.27], [1.11, 4.78, 56.98], [1.1, 4.78, 54.19], [3.1, 5.93, 52.9], [1.1, 4.78, 49.76], [3.1, 5.92, 48.48], [3.1, 5.93, 45.68], [1.1, 4.78, 44.4], [3.1, 5.93, 41.26], [1.1, 4.78, 39.96], [1.08, 4.73, 37.12], [3.09, 5.96, 35.84], [1.11, 9.39, 58.27], [3.11, 8.24, 56.98], [3.1, 8.23, 54.19], [1.1, 9.38, 52.9], [3.1, 8.23, 49.76], [1.1, 9.38, 48.48], [1.1, 9.39, 45.68], [3.1, 8.24, 44.4], [1.1, 9.39, 41.26], [3.1, 8.23, 40.02], [3.08, 8.18, 37.25], [1.08, 9.36, 35.97]], "relaxed_positions_A": [[0.99, 11.31, 6.53], [2.99, 10.47, 7.16], [1.01, 5.13, 7.0], [3.0, 13.49, 7.54], [1.0, 3.07, 7.83], [3.01, 5.1, 8.08], [1.0, 7.77, 8.36], [3.0, 2.38, 8.73], [1.0, 11.15, 9.01], [3.0, 9.9, 9.38], [1.0, 13.27, 10.07], [3.0, 6.18, 10.32], [3.0, 0.84, 10.5], [1.0, 3.65, 10.82], [3.0, 8.37, 11.19], [1.0, 6.71, 11.63], [3.0, 11.53, 11.94], [1.0, 0.5, 12.23], [1.0, 8.98, 12.38], [3.0, 1.83, 12.65], [1.0, 5.16, 13.44], [3.0, 3.98, 13.64], [1.0, 12.69, 14.0], [3.0, 7.34, 14.36], [1.0, 10.21, 14.41], [3.0, 12.63, 15.19], [1.0, 1.68, 15.23], [3.0, 10.15, 15.6], [1.0, 5.04, 15.95], [3.0, 3.86, 16.16], [1.0, 7.19, 16.95], [3.0, 0.05, 17.21], [3.0, 8.53, 17.37], [1.0, 11.32, 17.66], [3.0, 2.3, 17.97], [1.0, 0.62, 18.49], [3.0, 5.42, 18.8], [1.0, 8.2, 19.09], [1.0, 2.87, 19.25], [3.0, 9.54, 19.51], [1.0, 12.87, 20.3], [3.0, 11.69, 20.5], [1.0, 6.58, 20.86], [3.0, 1.23, 21.23], [1.0, 4.1, 21.27], [3.0, 6.52, 22.05], [1.0, 9.39, 22.1], [3.0, 4.04, 22.46], [1.0, 12.75, 22.82], [3.0, 11.57, 23.02], [1.0, 1.08, 23.81], [3.0, 7.76, 24.08], [3.0, 2.42, 24.23], [1.0, 5.21, 24.52], [3.0, 10.0, 24.83], [1.0, 8.33, 25.35], [3.0, 13.12, 25.66], [1.0, 2.09, 25.96], [1.0, 10.57, 26.11], [3.0, 3.43, 26.37], [1.0, 6.76, 27.17], [3.0, 5.58, 27.37], [1.0, 0.47, 27.72], [3.0, 8.91, 28.06], [1.0, 11.82, 28.13], [3.0, 0.41, 28.99], [1.0, 3.31, 28.95], [3.0, 11.74, 29.32], [1.0, 6.66, 29.67], [3.0, 5.47, 29.84], [1.0, 8.72, 30.67], [3.01, 1.52, 31.1], [3.01, 10.02, 30.95], [1.01, 12.81, 31.45], [3.01, 4.02, 31.78], [1.01, 2.48, 31.93], [3.01, 7.06, 32.49], [1.01, 10.35, 33.76], [1.01, 4.55, 32.86], [3.02, 10.84, 33.07], [3.1, 12.84, 58.27], [1.1, 11.69, 56.98], [1.09, 11.68, 54.19], [3.09, 12.83, 52.91], [1.09, 11.68, 49.76], [3.09, 12.83, 48.48], [3.09, 12.84, 45.69], [1.09, 11.69, 44.4], [3.09, 12.84, 41.26], [1.09, 11.69, 39.98], [1.09, 11.74, 37.19], [3.09, 12.88, 35.91], [1.1, 2.47, 58.27], [3.1, 1.33, 56.98], [3.09, 1.32, 54.19], [1.09, 2.47, 52.91], [3.09, 1.32, 49.76], [1.09, 2.47, 48.48], [1.09, 2.47, 45.69], [3.09, 1.33, 44.4], [1.09, 2.47, 41.26], [3.09, 1.34, 39.98], [3.09, 1.36, 37.2], [1.09, 2.45, 35.86], [3.1, 5.93, 58.27], [1.1, 4.78, 56.98], [1.09, 4.77, 54.19], [3.09, 5.92, 52.91], [1.09, 4.77, 49.76], [3.09, 5.92, 48.48], [3.09, 5.93, 45.69], [1.09, 4.78, 44.4], [3.09, 5.93, 41.26], [1.09, 4.78, 39.95], [1.08, 4.74, 37.13], [3.08, 5.94, 35.87], [1.1, 9.38, 58.27], [3.1, 8.23, 56.98], [3.09, 8.23, 54.19], [1.09, 9.38, 52.91], [3.09, 8.23, 49.76], [1.09, 9.38, 48.48], [1.09, 9.38, 45.69], [3.09, 8.23, 44.4], [1.09, 9.38, 41.26], [3.09, 8.23, 40.01], [3.08, 8.18, 37.25], [1.07, 9.36, 35.96]], "largest_force_eV_per_A": 0.009}, "notes_on_the_results": {"warnings": ["The slab of BaCu₂S₂ carries a field, by which its levels are put 0.20 eV higher at the interface than in its middle. The values are less sure for that.", "In r²SCAN's narrower gaps the two crystals' bands overlap, so charge that passes between them may make the offsets too small.", "The crystals have begun to react or mix, and the values include that. These atoms have lost at least half of their shortest bonds to their own crystal, and are bonded to the other: 1 Cu of BaCu₂S₂ (from Cu to Se).", "The comparison with measurements ranked the pairs of endings by their works of separation less the learned potential's costs of cutting their faces, and wasn't repeated with this ranking."]}, "run_times": ["structure search with the learned potential PET-MAD and D3 (128 atoms): 202 s on 16 vCPUs (AMD EPYC).", "r²SCAN+rVV10 potentials and edges of a bulk crystal in our DFT code, 2 runs (8 to 20 atoms): 8 s each on 16 vCPUs (AMD EPYC, Intel Xeon).", "HSE06 band edges of a bulk crystal in our DFT code (20 atoms): 9 s on 60 vCPUs (AMD EPYC).", "HSE06 band edges of a bulk crystal in our DFT code (8 atoms): 14 s on 16 vCPUs (Intel Xeon).", "r²SCAN+rVV10 relaxation of a slab in our DFT code, 7 runs (48 to 128 atoms): 29 to 699 s each on 16 vCPUs (AMD EPYC, Intel Xeon).", "r²SCAN+rVV10 single point of a slab in our DFT code, 7 runs (48 to 128 atoms): 61 to 811 s each on 16 vCPUs (AMD EPYC, Intel Xeon).", "r²SCAN+rVV10 single points of two or three slabs that differ in their far faces, for the ranking, in our DFT code, 2 runs (80 to 100 atoms): 258 to 285 s each on 16 vCPUs (Intel Xeon).", "HSE06 band edges of BaCu₂S₂, at listed points and over the zone, in our DFT code (20 atoms): 32 s on 16 vCPUs (AMD EPYC).", "HSE06 band edges of InSe, at listed points and over the zone, in our DFT code (8 atoms): 12 s on 16 vCPUs (Intel Xeon)."]}